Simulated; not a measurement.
{"title": "P dissolved in Ru₂Al₃, between its sites and at its vacancies", "series": ["Light impurities in Ru₂Al₃, at Al vacancies", "Light impurities in Ru₂Al₃, at Ru vacancies", "Light impurities in Ru₂Al₃, between the sites", "P in intermetallic compounds, at vacancies", "P in intermetallic compounds, between the sites"], "method": "Plane-wave PAW DFT in VASP 6.6.1, in a neutral periodic cell of the ideal crystal, of fixed size, with no spin–orbit coupling. The supercells have no spin, though PBEsol tested the guest's main structures for a moment. The learned potentials PET-MAD-S 1.6 and PET-OMat-S 1.0 proposed structures and shaped the optimiser's steps, and give none of the values. r²SCAN relaxed them with quicker settings: a coarse 2×2×2 k-mesh, a smearing of 0.2 eV, a cutoff of 400 eV, and softer PAW datasets, some with fewer semicore shells. Those also gave the guest's force constants, by central differences with the host held still. Its final energies are single points at 500 eV, with the recommended or harder datasets, on a 5×5×5 mesh in the coarse mesh's density (Harris's energy), extrapolated from a smearing of 0.1 eV to none. For those each structure was given any symmetry that it had within 0.1 Å, and stretched to those datasets' lattice, which was relaxed at 800 eV. r²SCAN+rVV10, PBEsol and RPBE gave single points at those structures on the coarse mesh, stretched to each one's own lattice (for r²SCAN+rVV10 only to first order, by the pressure), and take r²SCAN's correction for the mesh and its force constants. Each relaxed its own gases and elements.", "search": "Each potential relaxed the guest from starts all over the crystal and within 2.8 Å of each vacancy, and shook the lowest forms. Forms with a neighbour of another element in the vacancy, and the guest at that neighbour's site, were also sought. r²SCAN screened the unlike low ones by single points, and relaxed the likeliest. A lower form can be missed, and the guest meets no other defect or guest. Twenty random cases were searched again, harder and from another seed but with the same potentials. They gave no lower interstitial, and one trap that was 0.04 eV lower. ", "definitions": "A solution energy is that of putting one guest atom in the crystal, in the lowest form found, and is positive where that costs energy. It's static unless it has the zero-point energies, of the guest and the gas alone. At a vacancy the guest may take the empty site or lie beside it, and the removed atom joins its own pure element (face-centred cubic Al; hexagonal close-packed Ru), so those energies are lower in a crystal that is poor in that element, and the sites are not for one equilibrium. A binding energy is that gained when an interstitial guest meets a vacancy that is already there. A solubility is the guests per host atom in equilibrium with 1 bar of each named gas, for an ideal gas and guests that don't meet. Above about −2 it only says how far the guest's activity must fall for the solution to be dilute, and any compound that the guest forms with the host would cap it. Values at a temperature count the guest's own harmonic vibrations and its equivalent places, but not the host's vibrations, expansion, melting or changes of phase, which can be worth a decade or two. A relaxation volume is the defect's swelling of the crystal at a fixed shape: the rise in the cell's pressure times its volume, over the bulk modulus for an even scaling of the perfect crystal. A free crystal's can differ much where the crystal is anisotropic or its atoms shift under pressure, and a small one even in sign. The strain energy is roughly what the even swelling would release, and hasn't been taken off.", "known_errors": "We found no sound measurement for this sort of guest and host, so these values are unchecked. In tests, a still finer mesh moved solution and binding energies by up to 0.07 eV (6%) in eight cases, harder datasets at 600 eV by up to 0.04 eV (1%) in six, and a self-consistent density moved five solution energies by up to 0.03 eV (1%). Seventeen metals' vacancies were within 3% of a second program's. The fine mesh's own correction can be 0.6 eV (20 to 60%), so the other methods, which borrow it, aren't wholly independent. The cell's size wasn't tested. Relaxation volumes come from the coarse mesh, and were up to 12% off for five interstitials, and probably about 20% for copper's vacancy, though one doubtful test gave 50%.", "host": {"name": "Ru₂Al₃", "structure": "Os₂Al₃ type", "space_group": "I4/mmm (139)", "r²SCAN lattice constants, Å": [3.077, 3.077, 14.277], "r²SCAN bulk modulus, under a uniform stretch with no relaxation, GPa": 199, "supercell": "125 sites, about 13 Å or more from their images", "formation energy, eV per atom": {"r²SCAN": -0.78, "r²SCAN+rVV10": -0.76, "PBEsol": -0.67, "RPBE": -0.68}, "r²SCAN mean Bader charges, e": {"Ru": -2.85, "Al": 1.9}}, "forms": {"as an interstitial": {"solution energy, eV": {"from P₂ gas": {"static": {"r²SCAN": 1.65, "r²SCAN+rVV10": 1.51, "PBEsol": 1.15, "RPBE": 1.61}, "with zero-point energies": {"r²SCAN": 1.71, "r²SCAN+rVV10": 1.57, "PBEsol": 1.2, "RPBE": 1.67}}, "from PH₃, leaving H₂": {"static": {"r²SCAN": 2.62, "r²SCAN+rVV10": 2.49, "PBEsol": 2.22, "RPBE": 2.42}, "with zero-point energies": {"r²SCAN": 2.46, "r²SCAN+rVV10": 2.33, "PBEsol": 2.07, "RPBE": 2.27}}}, "agreement": "r²SCAN, r²SCAN+rVV10, PBEsol and RPBE put the static solution energy from P₂ gas from 1.15 to 1.65 eV, a spread of 30% of r²SCAN's value.", "log₁₀ of the solubility in this form": {"under P₂": {"100 °C": {"r²SCAN": -28.3, "r²SCAN+rVV10": -26.4, "PBEsol": -21.5, "RPBE": -27.8}, "400 °C": {"r²SCAN": -18.1, "r²SCAN+rVV10": -17.1, "PBEsol": -14.4, "RPBE": -17.8}, "800 °C": {"r²SCAN": -13.3, "r²SCAN+rVV10": -12.7, "PBEsol": -11.0, "RPBE": -13.2}}, "under PH₃ and H₂": {"100 °C": {"r²SCAN": -34.6, "r²SCAN+rVV10": -32.8, "PBEsol": -29.2, "RPBE": -32.0}, "400 °C": {"r²SCAN": -19.2, "r²SCAN+rVV10": -18.2, "PBEsol": -16.2, "RPBE": -17.7}, "800 °C": {"r²SCAN": -11.9, "r²SCAN+rVV10": -11.3, "PBEsol": -10.0, "RPBE": -11.0}}}, "r²SCAN's lowest form": {"form": "The guest lies 1.54 Å from the nearest site, which is one of Al.", "guest's nearest atoms' distances, Å": {"Al": [2.18, 2.18], "Ru": [2.23, 2.23, 2.23, 2.23]}, "guest's Bader charge, e": -1.04, "guest's Bader volume, Å³": 14.6, "quanta of the guest's vibrations, meV": [55, 55, 56], "relaxation volume, Å³": 21.6, "strain energy of the fixed cell, eV": 0.17, "atoms around the guest (x y z from it, Å)": "Al 0.00 2.18 0.00; Al 0.00 -2.18 0.00; Ru -1.58 0.00 -1.58; Ru 1.58 0.00 -1.58; Ru -1.58 0.00 1.58; Ru 1.58 0.00 1.58; Al 0.00 1.61 -2.81; Al 0.00 -1.61 -2.81; Al 0.00 1.61 2.81; Al 0.00 -1.61 2.81; Al -3.08 1.59 0.00; Al 3.08 1.59 0.00; Al -3.08 -1.59 0.00; Al 3.08 -1.59 0.00"}}, "at the Al vacancy": {"site": "Al has 2 kinds of site, and its lowest vacancy found is on the Wyckoff site 4e with or without the guest.", "lone vacancy's formation energy, eV": {"r²SCAN": 3.29, "r²SCAN+rVV10": 3.36, "PBEsol": 3.15, "RPBE": 2.9}, "solution energy, with the making of the vacancy, eV": {"from P₂ gas": {"static": {"r²SCAN": -1.05, "r²SCAN+rVV10": -1.27, "PBEsol": -1.58, "RPBE": -0.8}, "with zero-point energies": {"r²SCAN": -1.02, "r²SCAN+rVV10": -1.24, "PBEsol": -1.55, "RPBE": -0.76}}, "from PH₃, leaving H₂": {"static": {"r²SCAN": -0.08, "r²SCAN+rVV10": -0.29, "PBEsol": -0.51, "RPBE": 0.01}, "with zero-point energies": {"r²SCAN": -0.26, "r²SCAN+rVV10": -0.48, "PBEsol": -0.69, "RPBE": -0.16}}}, "binding energy, eV": {"static": {"r²SCAN": 5.99, "r²SCAN+rVV10": 6.14, "PBEsol": 5.89, "RPBE": 5.3}, "with zero-point energies": {"r²SCAN": 6.01, "r²SCAN+rVV10": 6.16, "PBEsol": 5.91, "RPBE": 5.33}}, "agreement": "r²SCAN, r²SCAN+rVV10, PBEsol and RPBE put the static binding energy from 5.30 to 6.14 eV, a spread of 14% of r²SCAN's value.", "log₁₀ of the vacancies per host atom that would trap half of the guests": {"100 °C": {"r²SCAN": -81.8, "r²SCAN+rVV10": -83.9, "PBEsol": -80.4, "RPBE": -72.6}, "400 °C": {"r²SCAN": -45.7, "r²SCAN+rVV10": -46.8, "PBEsol": -44.9, "RPBE": -40.6}, "800 °C": {"r²SCAN": -29.0, "r²SCAN+rVV10": -29.7, "PBEsol": -28.5, "RPBE": -25.8}}, "in r²SCAN": {"form": "The guest is on a site of Al, 0.05 Å from its centre.", "guest's nearest atoms' distances, Å": {"Ru": [2.38, 2.38, 2.38, 2.38, 2.89], "Al": [2.71, 2.71, 2.71, 2.71, 2.76]}, "guest's Bader charge, e": -0.68, "guest's Bader volume, Å³": 14.9, "quanta of the guest's vibrations, meV": [38, 40, 40], "relaxation volume, Å³": -2.0, "strain energy of the fixed cell, eV": 0.0, "atoms around the guest (x y z from it, Å)": "Ru 1.49 -1.49 1.12; Ru -1.49 -1.49 1.12; Ru 1.49 1.49 1.12; Ru -1.49 1.49 1.12; Al -1.53 1.53 -1.62; Al 1.53 1.53 -1.62; Al -1.53 -1.53 -1.62; Al 1.53 -1.53 -1.62; Al 0.00 0.00 2.76; Ru 0.00 0.00 -2.89; Al 3.14 0.00 -0.09; Al -3.14 0.00 -0.09; Al 0.00 -3.14 -0.09; Al 0.00 3.14 -0.09"}}, "at the Ru vacancy": {"lone vacancy's formation energy, eV": {"r²SCAN": 2.67, "r²SCAN+rVV10": 2.72, "PBEsol": 2.42, "RPBE": 2.34}, "solution energy, with the making of the vacancy, eV": {"from P₂ gas": {"static": {"r²SCAN": -0.08, "r²SCAN+rVV10": -0.31, "PBEsol": -0.72, "RPBE": 0.11}, "with zero-point energies": {"r²SCAN": -0.04, "r²SCAN+rVV10": -0.27, "PBEsol": -0.69, "RPBE": 0.15}}, "from PH₃, leaving H₂": {"static": {"r²SCAN": 0.89, "r²SCAN+rVV10": 0.67, "PBEsol": 0.35, "RPBE": 0.92}, "with zero-point energies": {"r²SCAN": 0.71, "r²SCAN+rVV10": 0.49, "PBEsol": 0.17, "RPBE": 0.75}}}, "binding energy, eV": {"static": {"r²SCAN": 4.4, "r²SCAN+rVV10": 4.55, "PBEsol": 4.29, "RPBE": 3.83}, "with zero-point energies": {"r²SCAN": 4.42, "r²SCAN+rVV10": 4.57, "PBEsol": 4.32, "RPBE": 3.85}}, "agreement": "r²SCAN, r²SCAN+rVV10, PBEsol and RPBE put the static binding energy from 3.83 to 4.55 eV, a spread of 16% of r²SCAN's value.", "log₁₀ of the vacancies per host atom that would trap half of the guests": {"100 °C": {"r²SCAN": -60.3, "r²SCAN+rVV10": -62.3, "PBEsol": -58.9, "RPBE": -52.6}, "400 °C": {"r²SCAN": -33.7, "r²SCAN+rVV10": -34.9, "PBEsol": -33.0, "RPBE": -29.5}, "800 °C": {"r²SCAN": -21.5, "r²SCAN+rVV10": -22.2, "PBEsol": -21.0, "RPBE": -18.8}}, "in r²SCAN": {"form": "The guest is on a site of Al, 0.15 Å from its centre. An atom of Al (3.2 Å from the guest) stands on a site of Ru.", "guest's nearest atoms' distances, Å": {"Ru": [2.36, 2.36, 2.36, 2.36], "Al": [2.67, 2.76, 2.76, 2.76, 2.76]}, "guest's Bader charge, e": -0.76, "guest's Bader volume, Å³": 15.6, "quanta of the guest's vibrations, meV": [40, 40, 41], "relaxation volume, Å³": 1.6, "strain energy of the fixed cell, eV": 0.0, "atoms around the guest (x y z from it, Å)": "Ru -1.49 1.49 1.05; Ru 1.49 1.49 1.05; Ru -1.49 -1.49 1.05; Ru 1.49 -1.49 1.05; Al 0.00 0.00 2.67; Al 1.55 -1.55 -1.66; Al -1.55 -1.55 -1.66; Al 1.55 1.55 -1.66; Al -1.55 1.55 -1.66; Al 0.00 3.13 -0.16; Al -3.13 0.00 -0.16; Al 3.13 0.00 -0.16; Al 0.00 -3.13 -0.16; Al 0.00 0.00 -3.19"}}}, "run_times": ["a perfect crystal, relaxed in r²SCAN in VASP, 4 runs (1 to 5 atoms): 50 to 1,360 s each on 32 vCPUs (AMD EPYC).", "a perfect crystal, relaxed in PBEsol in VASP, 3 runs (1 to 5 atoms): 27 to 375 s each on 32 vCPUs (AMD EPYC).", "a perfect crystal, relaxed in RPBE in VASP, 3 runs (1 to 5 atoms): 27 to 685 s each on 32 vCPUs (AMD EPYC).", "a perfect crystal, relaxed in r²SCAN+rVV10 in VASP, 3 runs (1 to 5 atoms): 52 to 811 s each on 32 vCPUs (AMD EPYC, Intel Xeon).", "a reference gas, relaxed in r²SCAN in VASP, with its vibrations, 3 runs (2 to 4 atoms): 186 to 377 s each on 16 vCPUs (AMD EPYC).", "a reference gas, relaxed in PBEsol in VASP, with its vibrations, 3 runs (2 to 4 atoms): 65 to 195 s each on 16 vCPUs (AMD EPYC, Intel Xeon).", "a reference gas, relaxed in RPBE in VASP, with its vibrations, 3 runs (2 to 4 atoms): 90 to 153 s each on 16 vCPUs (AMD EPYC).", "a reference gas, relaxed in r²SCAN+rVV10 in VASP, with its vibrations, 3 runs (2 to 4 atoms): 446 to 859 s each on 16 vCPUs (AMD EPYC).", "single points in r²SCAN and r²SCAN+rVV10 in VASP, with Bader charges by critic2, and r²SCAN's levels on the fine mesh, 10 runs (124 to 126 atoms): 1,997 to 5,243 s each on 32 vCPUs (AMD EPYC, Intel Xeon).", "a PBEsol single point in VASP, on the coarse mesh, 10 runs (124 to 126 atoms): 607 to 975 s each on 16 vCPUs (AMD EPYC, Intel Xeon).", "a RPBE single point in VASP, on the coarse mesh, 10 runs (124 to 126 atoms): 545 to 1,156 s each on 16 vCPUs (AMD EPYC, Intel Xeon).", "a search for forms and paths with the learned potential PET-MAD-S 1.6, which only proposes structures (126 atoms): 1,107 s on 8 vCPUs (AMD EPYC).", "a search for forms and paths with the learned potential PET-OMat-S 1.0, which only proposes structures (126 atoms): 561 s on 8 vCPUs (AMD EPYC).", "the choice of the next runs, with any further paths from the learned potential PET-MAD-S 1.6, 3 runs: 2 to 3 s each on 4 vCPUs (AMD EPYC).", "a r²SCAN single point in VASP, to screen a proposed structure, 35 runs (124 to 126 atoms): 425 to 1,940 s each on 16 vCPUs (AMD EPYC, Intel Xeon).", "a r²SCAN relaxation in VASP, with the guest's force constants, 4 runs (125 to 126 atoms): 1,581 to 2,788 s each on 32 vCPUs (AMD EPYC, Intel Xeon).", "a r²SCAN search for a saddle in VASP, with the guest's force constants and a descent to its ends, 4 runs (126 atoms): 3,059 to 6,949 s each on 32 vCPUs (AMD EPYC, Intel Xeon).", "PBEsol single points in VASP, with and without spin, 4 runs (125 to 126 atoms): 1,143 to 1,962 s each on 16 vCPUs (AMD EPYC, Intel Xeon).", "a search for single sites' forms with the learned potential PET-MAD-S 1.6, which only proposes structures, 2 runs (124 atoms): 373 to 546 s each on 4 vCPUs (AMD EPYC).", "a search for single sites' forms with the learned potential PET-OMat-S 1.0, which only proposes structures, 2 runs (124 atoms): 271 to 340 s each on 4 vCPUs (AMD EPYC).", "a r²SCAN relaxation in VASP, 3 runs (124 atoms): 877 to 1,024 s each on 32 vCPUs (AMD EPYC).", "a search for the guest's forms at a vacancy with the learned potential PET-MAD-S 1.6, which only proposes structures, 4 runs (125 atoms): 186 to 424 s each on 8 vCPUs (AMD EPYC, Intel Xeon).", "a search for the guest's forms at a vacancy with the learned potential PET-OMat-S 1.0, which only proposes structures, 2 runs (125 atoms): 107 to 126 s each on 8 vCPUs (Intel Xeon)."]}